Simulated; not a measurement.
{"formula": "BaGa2Cl8", "space_group": "P2/c", "property": "orbital make-up of the electronic states", "method": {"name": "r²SCAN+rVV10, with Löwdin's projections of the states", "program": "our DFT code", "known_error": "In our tests on 61 crystals, our DFT code and VASP agreed within 0.05 eV on a centre and 1 point on a share nine times in ten, but another choice of orbitals often changes a share by 10 to 60% of itself, and typically moves a centre by 0.1 eV, or by 0.3 for an early metal's d and 0.7 for a metal's p."}, "notes": ["Our DFT code projects the states on free atoms' orbitals, made orthogonal by Löwdin's method, and our own script averages over energy, so counts and shares are approximate.", "A shell's centre is the mean energy of the middle 80% of its filled states, over all its element's atoms, and its marks are the means around their 10% and 90% points. Its count includes its share of the bonds, so a formally empty shell has one too.", "Energies are from the valence-band top, and states are counted down to −17 eV. A shell may have gaps between its marks, so its centre is a mean and needn't be a level. Weight in a distant band can pull a mark far out, and the centre too.", "The shares of the highest filled and the lowest empty state are means over any states that are degenerate with them. Those within 0.3 eV can differ, since a flatter band nearby can outweigh that state.", "The rest of the states lies in shells that aren't named, such as most elements' outer s, or in no orbital, as between the atoms. Most metals' empty p shells aren't projected on, so their neighbours' counts and shares take in part of that weight.", "The empty d shell of Ba is projected on for the shares, and not for the counts.", "The d shell of Ba is wide enough to take in part of the neighbours' states, so its weight in the filled states can be too high.", "These states are calculated without spin–orbit coupling, which would split Ba 5p.", "The remaining notes are on the crystal's structure and ground state.", "The gap of a halide in r²SCAN+rVV10 is typically 25 to 35% too narrow, by our tests."], "values": {"filled_shells": {"Ba 5p": {"electrons_per_atom": 6.0, "centre_eV": -10.53, "lower_mark_eV": -10.8, "upper_mark_eV": -10.5}, "Ga 4s": {"electrons_per_atom": 0.8, "centre_eV": -7.51, "lower_mark_eV": -14.3, "upper_mark_eV": -4.8}, "Ga 4p": {"electrons_per_atom": 1.5, "centre_eV": null, "lower_mark_eV": null, "upper_mark_eV": -2.0}, "Cl 3p": {"electrons_per_atom": 5.5, "centre_eV": -1.21, "lower_mark_eV": -3.2, "upper_mark_eV": -0.3}}, "shares_within_0.3_eV_of_the_valence_band_top_percent": {"Cl 3p": 98, "the rest": 1}, "shares_within_0.3_eV_of_the_conduction_band_bottom_percent": {"Ga 4s": 42, "Cl 3p": 24, "Ba 5d": 12, "Ga 4p": 1, "the rest": 21}, "shares_of_the_highest_filled_state_percent": {"Cl 3p": 99, "the rest": 1}, "shares_of_the_lowest_empty_state_percent": {"Ga 4s": 41, "Cl 3p": 22, "Ba 5d": 10, "Ga 4p": 1, "the rest": 27}}, "structure": {"cell": {"a": 7.636, "b": 7.045, "c": 12.456, "beta": 103.67}, "sites": [["Ba", "2e", 0, 0.1388, 0.25], ["Ga", "4g", 0.2163, 0.2843, 0.9497], ["Cl", "4g", 0.0714, 0.213, 0.6043], ["Cl", "4g", 0.2692, 0.4309, 0.3966], ["Cl", "4g", 0.2956, 0.277, 0.1298], ["Cl", "4g", 0.3588, 0.076, 0.8726]], "relaxed_in": "r²SCAN+rVV10", "starting_structure": "a guess, made by putting other elements into another crystal's structure, and relaxing or resizing it with learned potentials"}, "ground_state": {"method": "r²SCAN+rVV10", "program": "our DFT code", "energy_above_hull_meV_per_atom": 0, "magnetic_order": "none"}, "notes_on_the_results": {"notes": ["Part of Ga 4p lies far down, among the s bands, which pull its lower mark down to −14.4 eV, and can pull its centre too, which comes out at −6.69 eV, so neither is given as a value.", "The highest energy at which Ba 5p holds most of the states is −10.43 eV, and the next band begins 5.25 eV above that."]}, "run_times": {"this_property": ["Our DFT code, r²SCAN+rVV10 single point with density of states, 2 runs (22 atoms, 48 k-points, 320-point k-mesh for the density of states): 51 s to 2.5 min each on 16 vCPUs.", "Of these, the runs added for the analysis of the shells (methods run: r²SCAN+rVV10) used 39 vCPU-minutes.", "Of these, the runs added for the analysis of the band edges (methods run: r²SCAN+rVV10) used 14 vCPU-minutes.", "A calculation may also rest on runs that weren't added for it."]}}